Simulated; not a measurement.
{"formula": "Ca4Pd3Au", "space_group": "Pmm2", "property": "orbital make-up of the electronic states", "method": {"name": "r²SCAN, with Löwdin's projections of the states", "program": "our DFT code", "known_error": "In our tests on 61 crystals, our DFT code and VASP agreed within 0.05 eV on a centre and 1 point on a share nine times in ten, but another choice of orbitals often changes a share by 10 to 60% of itself, and typically moves a centre by 0.1 eV, or by 0.3 for an early metal's d and 0.7 for a metal's p."}, "notes": ["Our DFT code projects the states on free atoms' orbitals, made orthogonal by Löwdin's method, and our own script averages over energy, so counts and shares are approximate.", "A shell's centre is the mean energy of the middle 80% of its filled states, over all its element's atoms, and its marks are the means around their 10% and 90% points. Its count includes its share of the bonds, so a formally empty shell has one too.", "Energies are from the Fermi level, and states are counted down to −12 eV. A shell may have gaps between its marks, so its centre is a mean and needn't be a level. Weight in a distant band can pull a mark far out, and the centre too.", "Densities of states are of both spins, and are converged to about 5%, except beside narrow peaks and in dips. Those at the Fermi level are averaged over about 0.1 eV, so beside a steep edge they take in its tail.", "The empty d shell of Ca is projected on for the shares, and not for the counts.", "The d shell of Ca is wide enough to take in part of the neighbours' states, so its weight at the Fermi level can be too high.", "These states are calculated without spin–orbit coupling, which would split Au 5d."], "caution": "Some of these results are doubtful; see the notes after them.", "values": {"filled_shells": {"Pd 4d": {"electrons_per_atom": 9.7, "centre_eV": -2.68, "lower_mark_eV": -3.6, "upper_mark_eV": -1.8}, "Au 5d": {"electrons_per_atom": 9.8, "centre_eV": -5.0, "lower_mark_eV": -5.3, "upper_mark_eV": -3.9}}, "states_at_the_fermi_level_per_eV_per_atom": 0.35, "mean_states_per_eV_per_atom_in_ranges_from_the_fermi_level": {"−1.5 to 0 eV": 0.36, "−0.3 to 0 eV": 0.26, "0 to 0.3 eV": 0.43, "0 to 1.5 eV": 0.53}, "shares_at_the_fermi_level_percent": {"Ca 3d": 37, "Pd 4d": 8, "Au 5d": 1, "the rest": 54}, "states_at_the_fermi_level_per_eV_per_atom_of_its_element": {"Ca 3d": 0.26, "Pd 4d": 0.076, "Au 5d": 0.029}}, "structure": {"cell": {"a": 3.957, "b": 4.426, "c": 10.836}, "sites": [["Ca", "1a", 0, 0, 0], ["Ca", "1b", 0, 0.5, 0.2892], ["Ca", "1c", 0.5, 0, 0.5057], ["Ca", "1d", 0.5, 0.5, 0.7775], ["Pd", "1a", 0, 0, 0.7202], ["Pd", "1b", 0, 0.5, 0.5661], ["Pd", "1c", 0.5, 0, 0.2215], ["Au", "1d", 0.5, 0.5, 0.0653]], "relaxed_in": "r²SCAN", "starting_structure": "a guess, made by putting other elements into another crystal's structure, and relaxing or resizing it with learned potentials"}, "ground_state": {"method": "r²SCAN", "program": "our DFT code", "energy_above_hull_meV_per_atom": 0, "magnetic_order": "none"}, "notes_on_the_results": {"notes": ["Within 1.5 eV of the Fermi level the density of states, per eV and atom and averaged over about 0.1 eV, is highest (0.86) at the upper end of that range. Within 1.5 eV of the Fermi level it is lowest (0.15) at −0.35 eV.", "The rest of the states lies in shells that aren't named, such as most elements' outer s, or in no orbital, as between the atoms. At the Fermi level it is so large that the named shells are a poor description. Most metals' empty p shells aren't projected on, so their neighbours' counts and shares take in part of that weight.", "The remaining notes are on the crystal's structure and ground state.", "Learned potentials relaxed some other structures of this formula and put them higher, and DFT didn't calculate them, so one may still be lower."]}, "run_times": {"this_property": ["Our DFT code, r²SCAN single point with density of states, 2 runs (8 atoms, 288 k-points, 1,530-point k-mesh for the density of states): 40 to 53 s each on 16 vCPUs (AMD EPYC).", "Of these, the runs added for the analysis of the shells (methods run: r²SCAN) used 14 vCPU-minutes.", "Of these, the runs added for the analysis of the Fermi level (methods run: r²SCAN) used 11 vCPU-minutes.", "A calculation may also rest on runs that weren't added for it."]}}